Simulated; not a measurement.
{"property": "nucleation of a metal on a surface: a small cluster, flat against heaped", "metal": "Sb", "atoms": 2, "substrate": "Al(111)", "series": ["Sb clusters on Al(111), by the number of atoms", "Clusters of 2 atoms on Al(111), by the metal", "Clusters of 2 Sb atoms, by the substrate"], "slab": "The slab was cut from the bulk crystal, and its lowest 32 atoms are held. Its cell has 64 atoms.", "method": "Plane-wave PAW DFT, with a dipole correction, a 3×3 k-mesh and 0.15 eV of Gaussian smearing, from which the energies are extrapolated to none. r²SCAN+rVV10 (cutoff 450 eV) chose the structures. RPBE (420 eV) and PBEsol (420 eV) relaxed those again wherever they give a value, with no wider search. Each of these has its own lattice constant. In the DFT code each final energy had a search for lower electronic states with collinear spins, which doesn't try every magnetic order. There is no spin–orbit, zero-point or thermal term, and no vibrations were calculated. The free atom is in each method's lowest state, which needn't be the real atom's.", "search": "The learned potentials PET-MAD-S v1.6.0 and PET-OMat-S v1.0.0 (with D3) relaxed 200 random, grown and altered starts, and any that split or came within 4.3 Å of its periodic image was dropped. r²SCAN+rVV10 at 450 eV on a 2×2 k-mesh shifted off Γ began to relax 7 of their low structures, and went on with 4, of which 3 had the full settings. A potential also chose some of the relaxations' steps, but every structure here ends on DFT's own forces (at most 0.06 eV/Å, or 0.08 in the other relaxed methods).", "definitions": "A cluster is heaped if an atom sits on top of others, or stands over 1.2 Å above one and clearly further from the slab, so an upright one counts. Any other is called flat, and can be tilted, puckered or even three-dimensional. Either may be a saddle. One under which a bond of the slab has parted counts apart, as reacted. Reactions, alloying and defects weren't searched for. But for their difference, the energies are of the lower of flat and heaped, and a positive binding is a gain.", "known_errors": "This method missed our own marks against measurements. In r²SCAN+rVV10, dimers' binding on metals had a median error of 47% (0.09 eV; always guessing the measured median gives 34%), too strong in 6 of 14, with the right sign in 10 of 11 changes over 0.1 eV. Lone atoms' binding, nearly all on metals, had a median error of 26% (0.53 eV; always guessing the measured median gives 15%), too strong in 21 of 26, with the right sign in 48 of 62 changes over 0.1 eV. Whether the flat cluster of six is the lower gave the observed wetting in 50 of 59 pairs, and wrongly said 'wets' in 9 and 'does not wet' in 0, while guessing that metals alone are wetted gets 50. No nitride, silica or passivated face was among these. A search of twice the effort from another seed, on 25 random pairs of this sort, ended over 0.1 eV lower for 8 of 129 structures and as much higher for 1 (by at most 1.2 eV, or 11% of that one's binding against free atoms). It found 6 forms that the first hadn't, and missed 3. With a denser mesh (and a metal one layer thicker) or a wider sheet, the binding per atom of 12 clusters of four against free atoms moved by at most 0.09 eV (2%). Heaped less flat moved by at most 0.11 eV (10% of its mean size), but for one case whose new search missed the lowest heap, by 2.0 eV.", "energies_eV": {"binding per atom, against lone adatoms": {"r²SCAN+rVV10": -0.16, "RPBE": -0.17, "PBEsol": -0.13}, "binding of the last atom, against a lone adatom": {"r²SCAN+rVV10": -0.32, "RPBE": -0.35, "PBEsol": -0.25}, "binding per atom, against free atoms": {"r²SCAN+rVV10": 3.1, "RPBE": 2.67, "PBEsol": 3.44}}, "agreement_on_the_sign": {"binding per atom, against lone adatoms": "all 3 methods agree"}, "forms_not_found": {"heaped": "Of the heaped structures that r²SCAN+rVV10 followed, 2 became flat."}, "structures_in_r²SCAN+rVV10": {"surface_cell_ang": [[11.28, 0.0], [5.64, 9.77]], "flat": {"shape": "a line", "raised_atoms": 0, "distances_between_neighbours_ang": [2.99], "each_atom's_nearest_in_the_slab_ang": ["Al 2.70, Al 2.79, Al 2.86", "Al 2.70, Al 2.79, Al 2.87"], "heights_over_the_clean_slab's_highest_atom_but_H_ang": [2.25, 2.25], "largest_move_of_a_slab_atom_but_H_ang": 0.14, "atoms'_Hirshfeld_moments_muB": [0.0, 0.0], "moment_of_the_cell_muB": 0.0, "work_function_eV": 4.3, "binding_within_the_cluster_lifted_off_and_frozen_eV": 1.94, "binding_of_that_frozen_cluster_to_the_slab_eV": 4.27, "distance_to_its_periodic_image_ang": 8.3, "atoms_from_its_middle_ang": ["Sb -0.75 1.30 0.00", "Sb 0.75 -1.30 0.00"], "nearest_slab_atoms_ang": ["Al -0.65 -2.01 -2.20", "Al -2.07 0.46 -2.20", "Al 2.36 -1.93 -2.18", "Al -0.50 3.02 -2.18", "Al 0.93 0.54 -2.19"]}}, "lone_adatom": {"binding_against_the_free_atom_eV": {"r²SCAN+rVV10": 3.26, "RPBE": 2.84, "PBEsol": 3.56}, "in_r²SCAN+rVV10": {"each_atom's_nearest_in_the_slab_ang": ["Al 2.68, Al 2.69, Al 2.69"], "heights_over_the_clean_slab's_highest_atom_but_H_ang": [2.11], "largest_move_of_a_slab_atom_but_H_ang": 0.13, "atoms'_Hirshfeld_moments_muB": [0.0], "moment_of_the_cell_muB": 0.0, "work_function_eV": 4.32}}, "free_atom's_unpaired_electrons": {"r²SCAN+rVV10": 3.0, "RPBE": 3.0, "PBEsol": 3.0}, "clean_slab_in_r²SCAN+rVV10": {"work_function_eV": 4.14}, "run_times": ["search for a cluster's structures on the learned potential PET-MAD-S v1.6.0, 2 runs (65 to 66 atoms): 140 to 278 s each on 8 vCPUs (AMD EPYC).", "search for a cluster's structures on the learned potential PET-OMat-S v1.0.0, 2 runs (65 to 66 atoms): 81 to 116 s each on 8 vCPUs (AMD EPYC, Intel Xeon).", "r²SCAN+rVV10 points of a first look at a cluster (first steps chosen on PET-MAD-S v1.6.0, corrected to them), in the DFT code, 7 runs (65 to 66 atoms): 17 to 22 s each on one H100.", "r²SCAN+rVV10 points of a first look at a cluster (first steps chosen on PET-OMat-S v1.0.0, corrected to them), in the DFT code, 4 runs (65 to 66 atoms): 14 to 22 s each on one H100.", "r²SCAN+rVV10 points that relax a cluster, with the search for lower states (first steps chosen on PET-MAD-S v1.6.0, corrected to them), in the DFT code, 3 runs (66 atoms): 28 to 65 s each on one H100.", "RPBE points that relax a cluster, with the search for lower states (first steps chosen on PET-MAD-S v1.6.0, corrected to them), in the DFT code (66 atoms): 29 s on one H100.", "PBEsol points that relax a cluster, with the search for lower states (first steps chosen on PET-MAD-S v1.6.0, corrected to them), in the DFT code (66 atoms): 28 s on one H100.", "r²SCAN+rVV10 single points of a cluster lifted off its slab, with the search for lower states, in the DFT code (2 atoms): 14 s on one H100.", "r²SCAN+rVV10 relaxation of a bulk metal in the DFT code (1 atoms): 7 s on 8 vCPUs (AMD EPYC).", "r²SCAN+rVV10 relaxation of a clean slab (64 atoms): 83 s on 16 vCPUs (AMD EPYC).", "test of whether clusters break a slab's bonds, on the learned potential PET-MAD-S v1.6.0 (68 atoms): 88 s on 4 vCPUs (Intel Xeon).", "test of whether clusters break a slab's bonds, on the learned potential PET-OMat-S v1.0.0 (68 atoms): 45 s on 4 vCPUs (Intel Xeon).", "r²SCAN+rVV10 points that relax a cluster, with the search for lower states (first steps chosen on PET-OMat-S v1.0.0, corrected to them), in the DFT code (65 atoms): 26 s on one H100.", "RPBE relaxation of a bulk metal in the DFT code (1 atoms): 6 s on 8 vCPUs (AMD EPYC).", "RPBE relaxation of a clean slab, 2 runs (64 atoms): 8 to 51 s each on 16 vCPUs (AMD EPYC).", "RPBE points that relax a cluster, with the search for lower states (first steps chosen on PET-OMat-S v1.0.0, corrected to them), in the DFT code (65 atoms): 17 s on one H100.", "PBEsol relaxation of a bulk metal in the DFT code (1 atoms): 5 s on 8 vCPUs (AMD EPYC).", "PBEsol relaxation of a clean slab, 2 runs (64 atoms): 7 to 42 s each on 16 vCPUs (AMD EPYC).", "PBEsol points that relax a cluster, with the search for lower states (first steps chosen on PET-OMat-S v1.0.0, corrected to them), in the DFT code (65 atoms): 18 s on one H100.", "r²SCAN+rVV10 single point of a clean slab, with the search for lower states, in the DFT code (64 atoms): 96 s on 16 vCPUs (AMD EPYC).", "r²SCAN+rVV10 states of a free atom in the DFT code (1 atoms): 40 s on 8 vCPUs (AMD EPYC).", "RPBE single point of a clean slab, with the search for lower states, in the DFT code (64 atoms): 65 s on 16 vCPUs (AMD EPYC).", "RPBE states of a free atom in the DFT code (1 atoms): 14 s on 8 vCPUs (AMD EPYC).", "PBEsol single point of a clean slab, with the search for lower states, in the DFT code (64 atoms): 65 s on 16 vCPUs (AMD EPYC).", "PBEsol states of a free atom in the DFT code (1 atoms): 12 s on 8 vCPUs (AMD EPYC)."]}